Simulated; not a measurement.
{"formula": "CaSn2O5", "space_group": "P-1", "property": "Bader charges", "method": {"name": "r²SCAN, with Bader's analysis of the density", "program": "our DFT code", "known_error": "In our tests on over 100 crystals, our DFT code's and VASP's mean charges of an element differed by 0.01 e in the median, and by about 0.3 e at most, in perchlorates, where our DFT code's match a calculation with all the electrons."}, "notes": ["Sites are numbered by element in the order of the structure's list, and are given only where an element's atoms differ by 0.05 e or more.", "A Bader charge is not an oxidation state: in a salt it's usually smaller, and in an alloy it also counts how the atoms share the space.", "Our own script averages the atoms' charges, and gives any maximum of the density on a bond between two like atoms of a non-metal or metalloid to those atoms.", "The values leave out spin–orbit coupling.", "The remaining notes are on the crystal's structure and ground state.", "The gap of an oxide of Zn, Cd, In or tetravalent Sn in r²SCAN is often half the real one."], "caution": "The crystal's structure or ground state is in some doubt; see the notes after the results.", "values": {"mean_charges_e": {"Ca": 1.61, "Sn": 2.55, "O": -1.34}, "charges_of_unlike_sites_e": {"Sn1": 2.57, "Sn2": 2.58, "Sn3": 2.51}, "mean_basin_volumes_Å3": {"Ca": 11.7, "Sn": 10.5, "O": 14.4}}, "structure": {"cell": {"a": 5.417, "b": 6.108, "c": 7.461, "alpha": 108.29, "beta": 92.13, "gamma": 114.24}, "sites": [["Ca", "2i", 0.3464, 0.7024, 0.2499], ["Sn", "1a", 0, 0, 0], ["Sn", "1b", 0, 0, 0.5], ["Sn", "2i", 0.3706, 0.7363, 0.7628], ["O", "2i", 0.0256, 0.669, 0.871], ["O", "2i", 0.2032, 0.0309, 0.2626], ["O", "2i", 0.263, 0.8581, 0.5656], ["O", "2i", 0.3036, 0.371, 0.6477], ["O", "2i", 0.407, 0.1786, 0.9767]], "relaxed_in": "r²SCAN", "starting_structure": "a guess, made by putting other elements into another crystal's structure, and relaxing or resizing it with learned potentials"}, "ground_state": {"method": "r²SCAN", "program": "our DFT code", "energy_above_hull_meV_per_atom": 68, "magnetic_order": "none"}, "notes_on_the_results": {"notes": ["The remaining notes are on the crystal's structure and ground state.", "Learned potentials relaxed some other structures of this formula and put them higher, and DFT didn't calculate them, so one may still be lower."]}, "run_times": {"this_property": ["Our DFT code, r²SCAN single point with Bader charges (16 atoms, 192 k-points): 12 s on 16 vCPUs (AMD EPYC)."]}}